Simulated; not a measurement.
{"formula": "K8AlSb4", "space_group": "Fd-3m", "property": "orbital make-up of the electronic states", "method": {"name": "r²SCAN+rVV10, with Löwdin's projections of the states", "program": "our DFT code", "known_error": "In our tests on 61 crystals, our DFT code and VASP agreed within 0.05 eV on a centre and 1 point on a share nine times in ten, but another choice of orbitals often changes a share by 10 to 60% of itself, and typically moves a centre by 0.1 eV, or by 0.3 for an early metal's d and 0.7 for a metal's p."}, "notes": ["Our DFT code projects the states on free atoms' orbitals, made orthogonal by Löwdin's method, and our own script averages over energy, so counts and shares are approximate.", "A shell's centre is the mean energy of the middle 80% of its filled states, over all its element's atoms, and its marks are the means around their 10% and 90% points. Its count includes its share of the bonds, so a formally empty shell has one too.", "Energies are from the Fermi level, and states are counted down to −17 eV. A shell may have gaps between its marks, so its centre is a mean and needn't be a level. Weight in a distant band can pull a mark far out, and the centre too.", "Densities of states are of both spins, and are converged to about 5%, except beside narrow peaks and in dips. Those at the Fermi level are averaged over about 0.1 eV, so beside a steep edge they take in its tail.", "The empty d shell of K isn't projected on, though those of Ca, Sr and Ba are. So the other atoms' figures take in part of that weight, and can read up to about a fifth higher than they would beside one of those three.", "The rest of the states lies in shells that aren't named, such as most elements' outer s, or in no orbital, as between the atoms. Most metals' empty p shells aren't projected on, so their neighbours' counts and shares take in part of that weight.", "These states are calculated without spin–orbit coupling, which would split Sb 5p."], "caution": "The crystal's structure or ground state is in some doubt; see the notes after the results.", "values": {"filled_shells": {"K 3p": {"electrons_per_atom": 6.0, "centre_eV": -14.63, "lower_mark_eV": -14.8, "upper_mark_eV": -14.3}, "Al 3p": {"electrons_per_atom": 2.0, "centre_eV": null, "lower_mark_eV": null, "upper_mark_eV": -1.2}, "Sb 5s": {"electrons_per_atom": 1.7, "centre_eV": -7.9, "lower_mark_eV": -8.5, "upper_mark_eV": -6.2}, "Sb 5p": {"electrons_per_atom": 4.4, "centre_eV": -0.77, "lower_mark_eV": -2.3, "upper_mark_eV": -0.1}}, "states_at_the_fermi_level_per_eV_per_atom": 1.04, "mean_states_per_eV_per_atom_in_ranges_from_the_fermi_level": {"−1.5 to 0 eV": 0.84, "−0.3 to 0 eV": 1.62, "0 to 0.3 eV": null, "0 to 1.5 eV": 0.1}, "shares_at_the_fermi_level_percent": {"Sb 5p": 93, "the rest": 7}, "states_at_the_fermi_level_per_eV_per_atom_of_its_element": {"Al 3p": 0.011, "Sb 5s": 0.003, "Sb 5p": 3.15}}, "structure": {"origin_choice": 2, "cell": {"a": 16.068}, "sites": [["K", "16c", 0, 0, 0], ["K", "48f", 0.4025, 0.125, 0.125], ["Al", "8a", 0.125, 0.125, 0.125], ["Sb", "32e", 0.2252, 0.2252, 0.2252]], "relaxed_in": "r²SCAN+rVV10", "starting_structure": "a guess, made by putting other elements into another crystal's structure, and relaxing or resizing it with learned potentials"}, "ground_state": {"method": "r²SCAN+rVV10", "program": "our DFT code", "energy_above_hull_meV_per_atom": 29, "magnetic_order": "ferromagnetic", "kind_of_order_is_decided_in_this_method": false}, "notes_on_the_results": {"notes": ["Part of Al 3p lies far down, among the s bands, which pull its lower mark down to −7.9 eV, and can pull its centre too, which comes out at −3.28 eV, so neither is given as a value.", "No value is given for the mean density of states from 0 to 0.3 eV, since the k-mesh may be too coarse for it.", "Within 1.5 eV of the Fermi level the density of states, per eV and atom and averaged over about 0.1 eV, is highest (1.70) at −0.15 eV. It stays above half of that from −0.38 to +0.03 eV. Unaveraged, it is under 0.002, as in a gap or a very light band, from about +0.08 to +0.73 eV.", "The remaining notes are on the crystal's structure and ground state.", "The magnetic order is undecided, since a rougher run with opposed spins, which are slight within the atomic spheres, ended near or below parallel spins and wasn't followed up. DFT often gives a metal weak moments that the real one lacks, so this one's may not be real.", "The ground state's Fermi level lies less than 0.1 eV below a gap of about 0.6 eV, with 2 holes between them for every 26 atoms.", "The moments vanish in a run with spin–orbit coupling, so the magnetic order that is given may exist only without it.", "The run with spin–orbit coupling was repeated from larger moments, which found no state that keeps the moments. No other order of spins was started. The first runs, with the coupling and without it, were on our DFT code, and the repeats on 0.2.0."]}, "run_times": {"this_property": ["Our DFT code, r²SCAN+rVV10 single point with density of states (26 atoms, 4×4×4 k-mesh, 7×7×7 k-mesh for the density of states, spin-polarised): 3.9 min on 16 vCPUs (Intel Xeon)."]}}